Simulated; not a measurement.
{"formula": "Pa2ZnSi3", "space_group": "P-6m2", "property": "plasma frequency and Fermi velocity", "method": {"name": "r²SCAN", "program": "The DFT code and BoltzTraP2 26.3.1", "known_error": "In our tests on 28 metals, its plasma frequencies missed the measured ones by 13% in the median and were mostly too high, most of all in the magnets Fe and FeSn, at 1.7 and 2.6 times the measured."}, "notes": ["BoltzTraP2 interpolated the bands from 3366 irreducible k-points. The sums over the Fermi surface are at 300 K, without spin–orbit coupling. The plasma frequency is Drude's, unscreened. All electrons are taken to have one mean free path λ, which isn't calculated. Correlations that make electrons heavier are left out.", "In reality an actinide's 5f bands are much changed by spin–orbit coupling and by correlation, which are left out, so these figures are only a rough guide wherever those bands reach the Fermi level.", "These are the figures of the magnetic order that is given, and can change much with that order.", "The remaining notes are on the crystal's structure and ground state.", "Few compounds of Pa have been made, so a missing competing phase is likelier than usual.", "DFT can miss strong correlation in the 5f bands of protactinium, so the real states at the Fermi level may be quite different."], "caution": "The crystal's structure or ground state is in some doubt; see the notes after the results.", "values": {"plasma_frequency_eV": 2.74, "rms_fermi_velocity_1e5_m_per_s": 2.38, "resistivity_times_mean_free_path_1e-16_ohm_m2": 17.0, "lowest_plasma_frequency_eV": 2.2, "highest_plasma_frequency_eV": 2.97, "resistivity_times_mean_free_path_along_best_axis_1e-16_ohm_m2": 14.8, "resistivity_times_mean_free_path_along_worst_axis_1e-16_ohm_m2": 23.9}, "structure": {"cell": {"a": 4.056, "c": 7.959}, "sites": [["Pa", "2g", 0, 0, 0.264], ["Zn", "1c", "1/3", "2/3", 0], ["Si", "1d", "1/3", "2/3", 0.5], ["Si", "1e", "2/3", "1/3", 0], ["Si", "1f", "2/3", "1/3", 0.5]], "relaxed_in": "r²SCAN", "starting_structure": "a guess, made by putting other elements into another crystal's structure, and relaxing or resizing it with learned potentials"}, "ground_state": {"method": "r²SCAN", "program": "dft", "energy_above_hull_meV_per_atom": 0, "magnetic_order": "antiferromagnetic", "kind_of_order_is_decided_in_this_method": false}, "notes_on_the_results": {"notes": ["The plasma frequency is 2.97 eV in the ab plane and 2.20 along c, with a root mean square of 2.74. On their own k-mesh, these sums have 0.95 states per eV and atom at the Fermi level.", "The resistivity times λ is 14.8 × 10⁻¹⁶ Ω m² in the ab plane and 23.9 along c, with a harmonic mean of 17.0.", "The remaining notes are on the crystal's structure and ground state.", "The magnetic order is undecided, since the lowest states are too close to rank with confidence. DFT often gives a metal weak moments that the real one lacks, so this one's may not be real."]}, "run_times": {"this_property": ["r²SCAN single point with band energies, 16 runs (12 atoms, 576 k-points, spin-polarised): from 31 s (bands at 224 k-points) to 2.8 min (bands at 674 k-points) on 16 vCPUs, summing to 27 min.", "BoltzTraP2, band interpolation and Boltzmann transport, 5 runs (12 atoms, 32 bands): from 6 s (38 irreducible k-points) to 26 s (1,344 irreducible k-points) on 4 vCPUs (AMD EPYC), summing to 62 s.", "BoltzTraP2, band interpolation and Boltzmann transport (12 atoms, 32 bands, 3,366 irreducible k-points): 1.7 min on 32 vCPUs (AMD EPYC).", "Together these used 8.3 vCPU-hours."]}}